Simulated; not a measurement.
{"title": "Mo dissolved in Ti₃SiC₂", "series": ["Guests in Ti₃SiC₂, between the sites", "Guests in Ti₃SiC₂, on the Si site", "Guests in Ti₃SiC₂, on the Ti site", "Mo in conducting carbides, between the sites", "Mo in conducting carbides, on a metal's site", "Mo in conducting carbides, on a non-metal's site"], "method": "Plane-wave PAW DFT in our DFT code, in a neutral periodic cell of the ideal crystal, of fixed size, at 0 K, with no zero-point energy or spin–orbit coupling. The learned potential PET-OMat-S 1.0 proposed starting structures, and gives none of the values. r²SCAN relaxed them with quicker settings: a 2×2×2 k-mesh, a smearing of 0.2 eV, coarser grids, larger cores for a host's late metals, and plane waves that fade out around 390 eV. r²SCAN's energies are single points at those structures, on a 6×6×4 mesh (interpolated from a coarser one) with that cutoff at 450 eV and a search for lower electronic and magnetic states, and are extrapolated from a smearing of 0.1 eV to none. PBEsol, RPBE and optB86b-vdW gave single points on the coarse mesh, with spin only where r²SCAN has moments and with those structures stretched to each one's own lattice, and take r²SCAN's correction for the mesh.", "definitions": "A solution energy is that of putting one guest atom in the crystal, and is positive where that costs energy. The guest comes from body-centred cubic Mo. A removed host atom joins its own pure element (hexagonal close-packed Ti; diamond-cubic Si; diamond), so energies for different sites aren't for one equilibrium. A relaxation volume is by how much the defect would swell the crystal at a fixed shape (which the bulk modulus also assumes), from the cell's pressure. The strain energy is roughly what that swelling would take off the solution energy, and hasn't been taken off.", "known_errors": "These solution energies haven't been checked against measurements. In tests, a final mesh 1.6 times as dense moved 9 solution energies by 0.03 eV on average (0.9% of their size, and 0.06 eV at most). Cells of twice the size moved 15 solution energies by 0.05 eV on average (1.4% of their size, and 0.19 eV at most). VASP in our DFT code's place moved 9 solution energies by 0.01 eV on average (0.3% of their size, and 0.03 eV at most).", "host": {"name": "Ti₃SiC₂", "structure": "layered MAX phase", "space_group": "P6_3/mmc (194)", "r²SCAN lattice constants, Å": [3.067, 3.067, 17.681], "r²SCAN bulk modulus, GPa": 193, "supercell": "192 sites, at least 12.27 Å from their images", "formation energy, eV per atom": {"r²SCAN": -0.97, "PBEsol": -0.93, "RPBE": -0.86, "optB86b-vdW": -0.93}, "r²SCAN mean Bader charges, e": {"Ti": 1.63, "Si": -1.05, "C": -1.92}}, "sites": {"on the Ti site": {"solution energy, eV": {"against pure Ti": {"r²SCAN": 1.23, "PBEsol": 1.01, "RPBE": 1.04, "optB86b-vdW": 1.1}}, "agreement": "r²SCAN, PBEsol, RPBE and optB86b-vdW put it from 1.01 to 1.23 eV, a spread of 18% of r²SCAN's value.", "in r²SCAN": {"guest's nearest atoms' distances, Å": {"C": [2.1, 2.11, 2.11], "Si": [2.66, 2.66, 2.66]}, "guest's Bader charge, e": 0.95, "guest's Bader volume, Å³": 13.7, "guest's moment, μB": 0.0, "relaxation volume, Å³": -1.9, "those distances in the perfect crystal, Å": {"C": [2.09, 2.09, 2.09], "Si": [2.7, 2.7, 2.7]}, "guest's distance from the site, Å": 0.02, "largest move of a host atom, Å": 0.04, "strain energy of the fixed cell, eV": 0.0, "atoms around the guest (x y z from it, Å)": "C -1.54 0.89 1.13; C 1.54 0.89 1.13; C 0.00 -1.78 1.13; Si 0.01 1.76 -2.00; Si 1.53 -0.88 -2.00; Si -1.52 -0.89 -2.00; Ti 0.00 1.77 2.40; Ti -1.53 -0.89 2.40; Ti 1.54 -0.89 2.40; Ti -1.53 2.66 0.01; Ti -3.07 0.00 0.01; Ti -1.54 -2.65 0.01; Ti 1.53 2.66 0.01; Ti 3.07 0.00 0.01; Ti 1.54 -2.66 0.01", "each Wyckoff site's energy over the lowest, with the quicker settings, eV": [["2a", 0.14], ["4f", 0.0]]}}, "on the Si site": {"solution energy, eV": {"against pure Si": {"r²SCAN": 1.61, "PBEsol": 2.06, "RPBE": 1.68, "optB86b-vdW": 1.83}}, "agreement": "r²SCAN, PBEsol, RPBE and optB86b-vdW put it from 1.61 to 2.06 eV, a spread of 28% of r²SCAN's value.", "in r²SCAN": {"guest's nearest atoms' distances, Å": {"Ti": [2.74, 2.74, 2.75, 2.75, 2.75, 2.75], "Si": [2.83, 2.83, 2.84, 2.84, 2.84, 2.84]}, "guest's Bader charge, e": -0.55, "guest's Bader volume, Å³": 19.5, "guest's moment, μB": -0.03, "relaxation volume, Å³": 4.9, "those distances in the perfect crystal, Å": {"Ti": [2.7, 2.7, 2.7, 2.7, 2.7, 2.7], "Si": [3.07, 3.07, 3.07, 3.07, 3.07, 3.07]}, "guest's distance from the site, Å": 0.01, "largest move of a host atom, Å": 0.24, "strain energy of the fixed cell, eV": 0.01, "atoms around the guest (x y z from it, Å)": "Ti -1.50 0.87 -2.12; Ti -1.50 0.87 2.12; Ti 0.01 -1.74 -2.12; Ti 0.01 -1.74 2.12; Ti 1.52 0.87 2.13; Ti 1.52 0.87 -2.12; Si -2.83 -0.01 0.00; Si -1.40 2.46 0.00; Si 1.43 -2.45 0.00; Si 2.84 -0.01 0.00; Si -1.42 -2.46 0.00; Si 1.42 2.46 0.00"}}, "added, as an interstitial": {"solution energy, eV": {"r²SCAN": 2.09, "PBEsol": 2.27, "RPBE": 2.11, "optB86b-vdW": 2.3}, "agreement": "r²SCAN, PBEsol, RPBE and optB86b-vdW put it from 2.09 to 2.30 eV, a spread of 10% of r²SCAN's value.", "in r²SCAN": {"form": "The guest lies off the sites, 0.94 Å from the nearest. Empty or shared sites: Si (0.9 Å from the guest), Si (3.4 Å from the guest). An atom of Si (2.4 Å from the guest) lies off the sites, 2.3 Å from an atom of Si. An atom of Si (4.2 Å from the guest) lies off the sites, 2.39 Å from an atom of Si.", "guest's nearest atoms' distances, Å": {"Si": [2.36, 2.47, 2.55, 2.74], "Ti": [2.54, 2.54, 2.69, 2.69]}, "guest's Bader charge, e": -0.62, "guest's Bader volume, Å³": 18.8, "guest's moment, μB": 0.0, "relaxation volume, Å³": 14.7, "atoms around the guest (x y z from it, Å)": "Si 1.64 -1.70 0.00; Si -1.50 1.96 0.00; Ti -1.36 -0.02 2.14; Ti -1.36 -0.02 -2.14; Si 1.79 1.81 0.00; Ti 1.73 -0.03 2.06; Ti 1.73 -0.03 -2.06; Si -2.60 -0.88 0.00; C 0.21 0.85 3.19; C 0.21 0.85 -3.19; Ti 0.18 2.61 -2.03; Ti 0.18 2.61 2.03; Ti 0.20 -2.69 2.01; Ti 0.20 -2.69 -2.01", "strain energy of the fixed cell, eV": 0.06}}}, "run_times": ["r²SCAN relaxation of the perfect supercell, in our DFT code (192 atoms): 189 s on 16 vCPUs (AMD EPYC).", "r²SCAN single points at the full cutoff, on the fine mesh with a search for lower electronic states, and on the coarse mesh, in our DFT code, 3 runs (192 atoms): 899 to 2,086 s each on 32 vCPUs (AMD EPYC).", "single points in PBEsol, RPBE, optB86b-vdW, in our DFT code, 3 runs (192 atoms): 313 to 3,040 s each on 8 vCPUs (AMD EPYC, Intel Xeon).", "relaxations of a reference crystal or molecule in each functional, in our DFT code, 10 runs (1 to 12 atoms): 5 to 29 s each on 8 vCPUs (AMD EPYC).", "a search for single sites' forms with the learned potential PET-OMat-S 1.0, which only proposes structures, 2 runs (192 atoms): 119 to 294 s each on 4 vCPUs (AMD EPYC).", "r²SCAN relaxations of one site, in our DFT code, 2 runs (192 atoms): 789 to 2,431 s each on 8 vCPUs (AMD EPYC, Intel Xeon).", "a search for forms and paths with the learned potential PET-OMat-S 1.0, which only proposes structures (193 atoms): 1,270 s on 8 vCPUs (Intel Xeon).", "a stretch of the search for the lowest path, which is many r²SCAN relaxations and elastic bands, in our DFT code, 10 runs (193 atoms): 2,811 to 7,832 s each on 16 vCPUs (AMD EPYC, AMD EPYC 9755, Intel Xeon).", "a stretch of the search for the lowest path, which is many r²SCAN relaxations and elastic bands, in our DFT code: 2 s on one H100.", "r²SCAN single points at the full cutoff, on the fine mesh with a search for lower electronic states, and on the coarse mesh, in our DFT code, 4 runs (193 atoms): 56 to 80 s each on one H100.", "single points in PBEsol, RPBE, optB86b-vdW, in our DFT code (193 atoms): 54 s on one H100.", "single points in HSE06, in our DFT code (193 atoms): 83 s on one H100."]}